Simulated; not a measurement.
{"formula": "Y3Ni8Rh", "space_group": "R-3m", "property": "orbital make-up of the electronic states", "method": {"name": "r²SCAN, with Löwdin's projections of the states", "program": "our DFT code", "known_error": "In our tests on 61 crystals, our DFT code and VASP agreed within 0.05 eV on a centre and 1 point on a share nine times in ten, but another choice of orbitals often changes a share by 10 to 60% of itself, and typically moves a centre by 0.1 eV, or by 0.3 for an early metal's d and 0.7 for a metal's p."}, "notes": ["Our DFT code projects the states on free atoms' orbitals, made orthogonal by Löwdin's method, and our own script averages over energy, so counts and shares are approximate.", "A shell's centre is the mean energy of the middle 80% of its filled states, over all its element's atoms, and its marks are the means around their 10% and 90% points. Its count includes its share of the bonds, so a formally empty shell has one too.", "Energies are from the Fermi level, and states are counted down to −12 eV, or −17 for Y 4d. A shell may have gaps between its marks, so its centre is a mean and needn't be a level. Weight in a distant band can pull a mark far out, and the centre too.", "Densities of states are of both spins, and are converged to about 5%, except beside narrow peaks and in dips. Those at the Fermi level are averaged over about 0.1 eV, so beside a steep edge they take in its tail.", "The rest of the states lies in shells that aren't named, such as most elements' outer s, or in no orbital, as between the atoms. Most metals' empty p shells aren't projected on, so their neighbours' counts and shares take in part of that weight.", "The d shell of Y is wide enough to take in part of the neighbours' states, so its weight in the filled states and at the Fermi level can be too high."], "caution": "The crystal's structure or ground state is in some doubt; see the notes after the results.", "values": {"filled_shells": {"Y 4d": {"electrons_per_atom": 2.2, "centre_eV": -2.69, "lower_mark_eV": -4.7, "upper_mark_eV": -0.8}, "Ni 3d": {"electrons_per_atom": 8.8, "centre_eV": -1.96, "lower_mark_eV": -3.5, "upper_mark_eV": -0.6}, "Rh 4d": {"electrons_per_atom": 8.4, "centre_eV": -2.73, "lower_mark_eV": -4.1, "upper_mark_eV": -0.9}}, "states_at_the_fermi_level_per_eV_per_atom": 0.72, "mean_states_per_eV_per_atom_in_ranges_from_the_fermi_level": {"−1.5 to 0 eV": 1.76, "−0.3 to 0 eV": 0.74, "0 to 0.3 eV": 0.81, "0 to 1.5 eV": 0.63}, "shares_at_the_fermi_level_percent": {"Ni 3d": 64, "Y 4d": 14, "Rh 4d": 5, "the rest": 16}, "states_at_the_fermi_level_per_eV_per_atom_of_its_element": {"Y 4d": 0.41, "Ni 3d": 0.69, "Rh 4d": 0.44}}, "structure": {"cell": {"a": 4.923, "c": 24.822}, "sites": [["Y", "3a", 0, 0, 0], ["Y", "6c", 0, 0, 0.1375], ["Ni", "6c", 0, 0, 0.3335], ["Ni", "18h", 0.1654, 0.8346, 0.2547], ["Rh", "3b", 0, 0, 0.5]], "relaxed_in": "r²SCAN", "starting_structure": "a guess, made by putting other elements into another crystal's structure, and relaxing or resizing it with learned potentials"}, "ground_state": {"method": "r²SCAN", "program": "our DFT code", "energy_above_hull_meV_per_atom": 5, "magnetic_order": "ferromagnetic", "kind_of_order_is_decided_in_this_method": false}, "notes_on_the_results": {"notes": ["Within 1.5 eV of the Fermi level the density of states, per eV and atom and averaged over about 0.1 eV, is highest (2.73) at −1.05 eV. Within 1.5 eV of the Fermi level it is lowest (0.34) at +0.55 eV.", "The remaining notes are on the crystal's structure and ground state.", "The magnetic order is undecided, since the lowest states are too close to rank with confidence. DFT often gives a metal weak moments that the real one lacks, so this one's may not be real."]}, "run_times": {"this_property": ["Our DFT code, r²SCAN single point with density of states (12 atoms, 9×9×9 k-mesh, 16×16×16 k-mesh for the density of states, spin-polarised): 90 s on 16 vCPUs (AMD EPYC)."]}}